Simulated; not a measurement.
{"material": "I-4 Cu₂ZnGeTe₄(001) on Fm-3m CrN(100)", "family": "junctions of semiconductors and insulators", "design": {"substrate": "CrN", "film": "Cu2ZnGeTe4", "fit": 1}, "method": "One abrupt interface between two stoichiometric slabs in vacuum, at 0 K, with the film strained to the substrate. Indices are on the axes of each space group's standard setting. Each crystal was relaxed beforehand in r²SCAN+rVV10 in VASP. The learned potential PET-MAD ranked its faces and endings, and with D3 chose the arrangement, and but for magnetic metals and some other magnets set the film's thinning and inner displacements and each slab's far face, which DFT holds as they are. r²SCAN+rVV10 in our DFT code (PAW, 480 eV, dipole correction) relaxed up to 6 Å on each side of the interface, and the same atoms of each slab alone, for up to three pairs of endings. The values are those of the pair with the highest work of separation less the cost of its two cuts, which is the potential's less what the bare slabs gain in DFT. Band edges are those of the unstrained bulk crystals in HSE06, plus any spin–orbit shift from r²SCAN in VASP, lined up by the atoms' potentials in each slab's middle, and followed to the interface along any field there.", "check_against_measurements": {"summary": "The valence offsets were compared with published measurements on 103 pairs, whatever face was measured, and the conduction offsets on 40, many of them derived from measured gaps. They were 0.91 and 0.93 eV off (root mean square). Half of the valence offsets were within 0.38 eV, but 19 missed by over 1 eV, and the worst by 3.9 eV. Sorted afterwards, those with a face that is said to be made neutral by a partly filled plane, or with a warning of a field, did no better than predicting no change, and those with a gap of over 6 eV were about 1.2 eV off. The work and the dipole are unchecked. About a fifth of the library was added after this comparison: most of its magnets, ordered alloys and semimetals, every crystal of over 24 atoms, and those with Pr, Nd or a noble gas.", "properties": {"valence offset": {"bar": "missed, with a mean error in a change of 0.92 eV, against a bar of 0.35 and 1.76 for predicting no change", "least_change_taken_as_resolved": "0.95 eV"}, "conduction offset": {"bar": "missed, with a mean error in a change of 0.70 eV, against a bar of 0.35 and 1.42 for predicting no change", "least_change_taken_as_resolved": "0.95 eV"}}}, "warnings": ["Spin–orbit coupling may close or invert Cu₂ZnGeTe₄'s gap, which these edges don't allow for, so they may be out by a few tenths of an eV.", "Real CrN has another antiferromagnetic order than this one.", "HSE06 can miss a magnet's gap by over 1 eV. It makes those of iron(III)'s and chromium(III)'s oxides too wide, and those of manganese(II)'s compounds too narrow.", "Nothing tests how far the two crystals would react in time, or whether this interface could be grown. Other faces, endings or oxygen contents can give very different values."], "caution": "Some of these results are doubtful; see the notes after them.", "substrate": {"formula": "CrN", "space_group": "Fm-3m", "lattice_lengths_A": [4.15, 4.15, 4.15], "face": "(100)", "cells_in_the_ending": 1, "outer_planes_before_relaxing": "Cr₂N₂, Cr₂N₂ at 2.1 Å", "on_the_relaxed_bare_face": "each element's outermost atom lies at a depth of 0.0 Å for N and 0.1 Å for Cr", "space_group_note": "The group is that without the spins. The cell was relaxed in a magnetic order of lower symmetry.", "hse06_gap_eV": 1.62, "r2scan_rvv10_gap_without_spin_orbit_coupling_eV": 0.29, "spin_orbit_coupling_included": false, "bare_ionisation_energy_eV": 4.95, "bare_electron_affinity_eV": 3.33}, "film": {"formula": "Cu2ZnGeTe4", "space_group": "I-4", "lattice_lengths_A": [5.994, 5.994, 11.93], "face": "(001)", "cells_in_the_ending": 2, "outer_planes_before_relaxing": "CuGe, Te₄ at 1.5 Å, Cu₂Zn₂ at 3.0 Å", "on_the_relaxed_bare_face": "each element's outermost atom lies at a depth of 0.0 Å for Ge, 0.3 Å for Te, 1.0 Å for Cu and 1.9 Å for Zn", "note": "The lattice lengths are the unstrained crystal's, and the bare levels the strained film's.", "hse06_gap_eV": 0.39, "r2scan_rvv10_gap_without_spin_orbit_coupling_eV": 0.04, "spin_orbit_coupling_included": true, "bare_ionisation_energy_eV": 5.4, "bare_electron_affinity_eV": 5.01}, "fit": "2 cells of Cu₂ZnGeTe₄(001) on 4 of CrN(100), with [110] along [001], in 68.8 Å² and 240 atoms; the film is strained by −0.4% and −3.8% in the plane and +2.7% along its normal", "values": {"valence_offset_eV": 0.72, "conduction_offset_eV": -0.51, "work_of_separation_J_per_m2": 1.18, "shortest_distance_across_A": 1.98, "interface_dipole_eV": 1.18, "alignment": "straddling (type I), with the lower conduction edge in Cu₂ZnGeTe₄ and the higher valence edge in Cu₂ZnGeTe₄"}, "standard_errors": {}, "definitions": {"valence_offset_eV": "The film's valence edge less the substrate's.", "conduction_offset_eV": "The film's conduction edge less the substrate's.", "work_of_separation_J_per_m2": "The energy to part the interface into two relaxed slabs, with the film still strained.", "shortest_distance_across_A": "The shortest distance between an atom of the substrate and one of the film.", "interface_dipole_eV": "How far joining raises the film's levels against the substrate's, from where a common vacuum level puts them."}, "search": ["the learned potential PET-MAD, with D3's dispersion, relaxed 32 placings, and has a work of separation of 0.81 J/m² for this one", "CrN ends, before relaxing and in one cell of its face, in Cr₂N₂, Cr₂N₂ at 2.1 Å", "Cu₂ZnGeTe₄(001) is made neutral by a partly filled outer plane, and ends, before relaxing and in 2 cells of its face, in CuGe, Te₄ at 1.5 Å, Cu₂Zn₂ at 3.0 Å", "the potential has no spin, and was given Al in place of Cr", "in the search, magnetic CrN kept its bulk's structure throughout"], "other_endings": [], "bonding": "shortest distance across 1.98 Å (Cu–N, the film's atom first); contacts within 1.17 times their covalent radii and 0.7 Å of both atoms' shortest: Cu–N 1.5 per nm² at 1.98 Å, Ge–Cr 1.5 per nm² at 2.57 Å, Te–Cr 5.8 per nm² at 2.81–2.85 Å", "magnetism": ["bulk CrN is antiferromagnetic, with 2.8 µB on Cr, which came lowest from 3 collinear starts in VASP's r²SCAN before it was relaxed, by 23 meV for each magnetic atom; longer and non-collinear orders weren't tried, and the real crystal's may differ", "in our DFT code's spheres, which differ from VASP's, its magnetic atoms nearest the interface have 2.2 to 2.3 µB on Cr, against 2.3 µB on Cr at the bare face; inside the slab they have 2.3 to 2.4 µB on Cr", "CrN's cells are counted as magnetic ones, and its slab's moments needn't cancel", "with spins started as in the bulk, the joined cell has −0.5 µB, and its parts 0.0"], "moments_of_the_structures_atoms_bohr_magnetons": [2.41, -0.0, -2.41, 0.0, 2.35, 0.04, -2.35, -0.04, 2.36, -0.0, -2.36, 0.0, 2.36, -0.0, -2.36, 0.0, 2.36, 0.0, -2.36, -0.0, 2.36, 0.0, -2.36, -0.0, 2.36, 0.0, -2.36, -0.0, 2.34, 0.0, -2.34, -0.0, 2.35, 0.0, -2.35, -0.01, 2.28, -0.03, -2.26, 0.0, 2.29, 0.02, -2.23, -0.03, 2.41, -0.0, -2.41, 0.0, 2.35, 0.04, -2.35, -0.04, 2.36, -0.0, -2.36, 0.0, 2.36, -0.0, -2.36, 0.0, 2.36, 0.0, -2.36, -0.0, 2.36, 0.0, -2.36, -0.0, 2.36, -0.0, -2.36, -0.0, 2.36, 0.0, -2.34, -0.0, 2.34, 0.0, -2.35, -0.01, 2.26, -0.01, -2.32, -0.0, 2.26, -0.04, -2.32, -0.01, 2.41, -0.0, -2.41, 0.0, 2.35, 0.04, -2.35, -0.04, 2.36, -0.0, -2.36, 0.0, 2.36, -0.0, -2.36, 0.0, 2.36, 0.0, -2.36, -0.0, 2.36, 0.0, -2.36, -0.0, 2.36, 0.0, -2.36, -0.0, 2.34, 0.0, -2.34, -0.0, 2.34, 0.0, -2.35, -0.01, 2.27, -0.01, -2.26, 0.03, 2.25, 0.01, -2.33, -0.01, 2.41, -0.0, -2.41, 0.0, 2.35, 0.04, -2.35, -0.04, 2.36, -0.0, -2.36, 0.0, 2.36, -0.0, -2.36, 0.0, 2.36, 0.0, -2.36, -0.0, 2.36, 0.0, -2.36, -0.0, 2.36, 0.0, -2.36, -0.0, 2.34, 0.0, -2.33, -0.0, 2.35, 0.01, -2.34, -0.0, 2.25, -0.02, -2.27, 0.0, 2.34, 0.01, -2.26, -0.02, -0.0, -0.0, -0.0, -0.0, -0.0, -0.0, -0.0, -0.0, -0.0, -0.0, -0.0, -0.0, -0.0, -0.0, -0.0, -0.0, -0.0, -0.0, -0.0, -0.0, -0.0, -0.0, -0.0, -0.0, -0.0, -0.0, -0.0, -0.0, -0.0, -0.0, -0.0, -0.0, -0.0, -0.0, -0.0, -0.0, -0.0, -0.0, -0.0, -0.0, -0.0, -0.0, -0.0, -0.0, -0.0, -0.0, -0.01, 0.0, -0.0, 0.0, -0.0, -0.01, -0.01, -0.0, -0.0, -0.0, -0.02, -0.0, 0.02, -0.05, -0.02, -0.01, -0.06, 0.01], "structure": {"cell_A": [[5.971, 5.765, 0.0], [-5.971, 5.765, 0.0], [0.0, 0.0, 60.48]], "symbols": "Cr N Cr N Cr N Cr N Cr N Cr N Cr N Cr N Cr N Cr N Cr N Cr N Cr N Cr N Cr N Cr N Cr N Cr N Cr N Cr N Cr N Cr N Cr N Cr N Cr N Cr N Cr N Cr N Cr N Cr N Cr N Cr N Cr N Cr N Cr N Cr N Cr N Cr N Cr N Cr N Cr N Cr N Cr N Cr N Cr N Cr N Cr N Cr N Cr N Cr N Cr N Cr N Cr N Cr N Cr N Cr N Cr N Cr N Cr N Cr N Cr N Cr N Cr N Cr N Cr N Cr N Cr N Cr N Cr N Cr N Cr N Cr N Cr N Cr N Cr N Cr N Cr N Cr N Cr N Cr N Cr N Cr N Cr N Cr N Cr N Cr N Cr N Cr N Cu Ge Te Te Te Te Cu Zn Cu Zn Te Te Te Te Cu Ge Cu Ge Te Te Te Te Cu Zn Cu Zn Te Te Te Te Cu Ge Cu Ge Te Te Te Te Cu Zn Cu Zn Te Te Te Te Cu Ge Cu Ge Te Te Te Te Cu Zn Cu Zn Te Te Te Te Cu Ge", "substrate_atoms": 176, "positions_from_the_learned_potential_A": [[-0.0, 7.6, 7.47], [-1.49, 9.05, 7.47], [-0.0, 10.49, 7.47], [-1.49, 6.16, 7.47], [-1.49, 9.15, 9.54], [-0.0, 10.59, 9.54], [-1.49, 6.27, 9.54], [-0.0, 7.71, 9.54], [-0.0, 10.7, 11.61], [-1.49, 6.37, 11.61], [-0.0, 7.81, 11.61], [-1.49, 9.25, 11.61], [-1.49, 6.48, 13.68], [-0.0, 7.92, 13.68], [-1.49, 9.36, 13.68], [-0.0, 10.8, 13.68], [-0.0, 8.02, 15.76], [-1.49, 9.46, 15.76], [-0.0, 10.9, 15.76], [-1.49, 6.58, 15.76], [-1.49, 9.57, 17.83], [-0.0, 11.01, 17.83], [-1.49, 6.68, 17.83], [-0.0, 8.13, 17.83], [-0.0, 11.11, 19.9], [-1.49, 6.79, 19.9], [-0.0, 8.23, 19.9], [-1.49, 9.67, 19.9], [-1.49, 6.89, 21.97], [0.0, 8.34, 21.97], [-1.49, 9.78, 21.97], [0.0, 11.22, 21.97], [0.0, 8.44, 24.05], [-1.49, 9.88, 24.05], [0.0, 11.32, 24.05], [-1.49, 7.0, 24.05], [-1.49, 9.99, 26.12], [0.0, 11.43, 26.12], [-1.49, 7.1, 26.12], [0.0, 8.54, 26.12], [-2.99, 5.77, 28.19], [-1.49, 7.21, 28.19], [-2.99, 8.65, 28.19], [-1.49, 10.09, 28.19], [-2.99, 7.6, 7.47], [1.49, 3.28, 7.47], [2.99, 4.72, 7.47], [-4.48, 6.16, 7.47], [1.49, 3.38, 9.54], [2.99, 4.83, 9.54], [-4.48, 6.27, 9.54], [-2.99, 7.71, 9.54], [2.99, 4.93, 11.61], [-4.48, 6.37, 11.61], [-2.99, 7.81, 11.61], [1.49, 3.49, 11.61], [-4.48, 6.48, 13.68], [-2.99, 7.92, 13.68], [1.49, 3.59, 13.68], [2.99, 5.03, 13.68], [-2.99, 8.02, 15.76], [1.49, 3.7, 15.76], [2.99, 5.14, 15.76], [-4.48, 6.58, 15.76], [1.49, 3.8, 17.83], [2.99, 5.24, 17.83], [-4.48, 6.68, 17.83], [-2.99, 8.13, 17.83], [2.99, 5.35, 19.9], [-4.48, 6.79, 19.9], [-2.99, 8.23, 19.9], [1.49, 3.91, 19.9], [-4.48, 6.89, 21.97], [-2.99, 8.34, 21.97], [1.49, 4.01, 21.97], [2.99, 5.45, 21.97], [-2.99, 8.44, 24.05], [1.49, 4.12, 24.05], [2.99, 5.56, 24.05], [-4.48, 7.0, 24.05], [1.49, 4.22, 26.12], [2.99, 5.66, 26.12], [-4.48, 7.1, 26.12], [-2.99, 8.54, 26.12], [0.0, 0.0, 28.19], [1.49, 1.44, 28.19], [0.0, 2.88, 28.19], [1.49, 4.32, 28.19], [2.99, 7.6, 7.47], [1.49, 9.05, 7.47], [-2.99, 4.72, 7.47], [1.49, 6.16, 7.47], [1.49, 9.15, 9.54], [-2.99, 4.83, 9.54], [1.49, 6.27, 9.54], [2.99, 7.71, 9.54], [-2.99, 4.93, 11.61], [1.49, 6.37, 11.61], [2.99, 7.81, 11.61], [1.49, 9.25, 11.61], [1.49, 6.48, 13.68], [2.99, 7.92, 13.68], [1.49, 9.36, 13.68], [-2.99, 5.03, 13.68], [2.99, 8.02, 15.76], [1.49, 9.46, 15.76], [-2.99, 5.14, 15.76], [1.49, 6.58, 15.76], [1.49, 9.57, 17.83], [-2.99, 5.24, 17.83], [1.49, 6.68, 17.83], [2.99, 8.13, 17.83], [-2.99, 5.35, 19.9], [1.49, 6.79, 19.9], [2.99, 8.23, 19.9], [1.49, 9.67, 19.9], [1.49, 6.89, 21.97], [2.99, 8.34, 21.97], [1.49, 9.78, 21.97], [-2.99, 5.45, 21.97], [2.99, 8.44, 24.05], [1.49, 9.88, 24.05], [-2.99, 5.56, 24.05], [1.49, 7.0, 24.05], [1.49, 9.99, 26.12], [-2.99, 5.66, 26.12], [1.49, 7.1, 26.12], [2.99, 8.54, 26.12], [0.0, 5.77, 28.19], [1.49, 7.21, 28.19], [0.0, 8.65, 28.19], [-4.48, 4.32, 28.19], [-0.0, 1.84, 7.47], [-1.49, 3.28, 7.47], [-0.0, 4.72, 7.47], [4.48, 6.16, 7.47], [-1.49, 3.38, 9.54], [-0.0, 4.83, 9.54], [4.48, 6.27, 9.54], [-0.0, 1.94, 9.54], [-0.0, 4.93, 11.61], [4.48, 6.37, 11.61], [-0.0, 2.05, 11.61], [-1.49, 3.49, 11.61], [4.48, 6.48, 13.68], [-0.0, 2.15, 13.68], [-1.49, 3.59, 13.68], [-0.0, 5.03, 13.68], [-0.0, 2.26, 15.76], [-1.49, 3.7, 15.76], [-0.0, 5.14, 15.76], [4.48, 6.58, 15.76], [-1.49, 3.8, 17.83], [-0.0, 5.24, 17.83], [4.48, 6.68, 17.83], [-0.0, 2.36, 17.83], [-0.0, 5.35, 19.9], [4.48, 6.79, 19.9], [-0.0, 2.47, 19.9], [-1.49, 3.91, 19.9], [4.48, 6.89, 21.97], [-0.0, 2.57, 21.97], [-1.49, 4.01, 21.97], [-0.0, 5.45, 21.97], [-0.0, 2.67, 24.05], [-1.49, 4.12, 24.05], [-0.0, 5.56, 24.05], [4.48, 7.0, 24.05], [-1.49, 4.22, 26.12], [0.0, 5.66, 26.12], [4.48, 7.1, 26.12], [-0.0, 2.78, 26.12], [2.99, 5.77, 28.19], [4.48, 7.21, 28.19], [-2.99, 2.88, 28.19], [-1.49, 4.32, 28.19], [2.18, 6.46, 51.86], [-0.38, 2.86, 53.01], [-2.37, 8.84, 52.69], [-0.05, 5.53, 52.67], [2.91, 8.62, 52.94], [-0.49, 10.97, 52.69], [-1.44, 7.07, 51.12], [1.75, 4.1, 51.14], [-1.43, 1.39, 51.22], [1.46, 10.0, 51.17], [3.2, 5.69, 49.53], [0.06, 2.78, 49.63], [-2.88, 5.6, 49.64], [0.02, 8.46, 49.56], [-1.41, 9.93, 48.04], [-4.4, 7.05, 48.04], [-1.41, 4.16, 48.04], [1.57, 7.05, 48.04], [0.08, 5.53, 46.5], [-2.92, 8.56, 46.5], [0.08, 11.3, 46.5], [3.05, 8.56, 46.5], [1.57, 4.17, 44.97], [-1.42, 7.05, 44.99], [1.57, 9.94, 44.97], [4.55, 7.05, 44.99], [0.14, 8.49, 43.47], [-2.96, 5.61, 43.46], [0.14, 2.72, 43.47], [3.01, 5.61, 43.46], [1.57, 7.05, 41.92], [-1.42, 4.16, 41.92], [-4.4, 7.05, 41.92], [-1.42, 9.93, 41.92], [-2.91, 8.42, 40.38], [0.07, 5.68, 40.38], [3.07, 8.42, 40.38], [0.07, 11.45, 40.38], [-1.42, 7.05, 38.85], [1.57, 4.17, 38.87], [4.55, 7.05, 38.85], [1.57, 9.94, 38.87], [3.12, 5.6, 37.34], [0.02, 2.73, 37.34], [-2.85, 5.6, 37.34], [0.02, 8.49, 37.34], [-1.41, 9.93, 35.8], [-4.4, 7.05, 35.8], [-1.41, 4.16, 35.8], [1.57, 7.05, 35.8], [0.18, 5.42, 34.29], [-2.82, 8.48, 34.27], [0.04, 11.33, 34.28], [3.02, 8.61, 34.28], [1.74, 4.1, 32.66], [-1.34, 6.86, 32.73], [1.5, 9.99, 32.73], [-1.35, 1.37, 32.73], [-0.01, 8.57, 31.28], [-2.87, 5.45, 31.23], [-0.09, 3.02, 31.24], [2.85, 5.94, 31.25], [-4.18, 7.39, 30.24], [3.5, 3.5, 30.67]], "relaxed_positions_A": [[0.0, 7.6, 7.47], [-1.49, 9.05, 7.47], [0.0, 10.49, 7.47], [-1.49, 6.16, 7.47], [-1.49, 9.15, 9.54], [0.0, 10.59, 9.54], [-1.49, 6.27, 9.54], [0.0, 7.71, 9.54], [0.0, 10.7, 11.61], [-1.49, 6.37, 11.61], [0.0, 7.81, 11.61], [-1.49, 9.25, 11.61], [-1.49, 6.48, 13.68], [0.0, 7.92, 13.68], [-1.49, 9.36, 13.68], [0.0, 10.8, 13.68], [0.0, 8.02, 15.76], [-1.49, 9.46, 15.76], [0.0, 10.9, 15.76], [-1.49, 6.58, 15.76], [-1.49, 9.57, 17.83], [0.0, 11.01, 17.83], [-1.49, 6.68, 17.83], [0.0, 8.13, 17.83], [0.0, 11.11, 19.9], [-1.49, 6.79, 19.9], [0.0, 8.23, 19.9], [-1.49, 9.67, 19.9], [-1.49, 6.89, 21.97], [0.0, 8.34, 21.97], [-1.49, 9.78, 21.97], [0.0, 11.22, 21.97], [-0.0, 8.43, 24.05], [-1.49, 9.88, 24.02], [-0.0, 11.32, 24.03], [-1.49, 7.0, 24.02], [-1.5, 9.98, 26.12], [0.0, 11.42, 26.14], [-1.5, 7.11, 26.13], [-0.0, 8.55, 26.12], [-2.96, 5.72, 28.24], [-1.49, 7.2, 28.12], [-2.97, 8.68, 28.11], [-1.48, 10.1, 28.14], [-2.99, 7.6, 7.47], [1.49, 3.28, 7.47], [2.99, 4.72, 7.47], [-4.48, 6.16, 7.47], [1.49, 3.38, 9.54], [2.99, 4.83, 9.54], [-4.48, 6.27, 9.54], [-2.99, 7.71, 9.54], [2.99, 4.93, 11.61], [-4.48, 6.37, 11.61], [-2.99, 7.81, 11.61], [1.49, 3.49, 11.61], [-4.48, 6.48, 13.68], [-2.99, 7.92, 13.68], [1.49, 3.59, 13.68], [2.99, 5.03, 13.68], [-2.99, 8.02, 15.76], [1.49, 3.7, 15.76], [2.99, 5.14, 15.76], [-4.48, 6.58, 15.76], [1.49, 3.8, 17.83], [2.99, 5.24, 17.83], [-4.48, 6.68, 17.83], [-2.99, 8.13, 17.83], [2.99, 5.35, 19.9], [-4.48, 6.79, 19.9], [-2.99, 8.23, 19.9], [1.49, 3.91, 19.9], [-4.48, 6.89, 21.97], [-2.99, 8.34, 21.97], [1.49, 4.01, 21.97], [2.99, 5.45, 21.97], [-2.98, 8.44, 24.03], [1.49, 4.12, 24.02], [2.99, 5.55, 24.05], [-4.48, 7.0, 24.04], [1.5, 4.22, 26.12], [2.99, 5.67, 26.12], [-4.47, 7.11, 26.12], [-2.99, 8.54, 26.1], [-0.01, -0.01, 28.11], [1.49, 1.43, 28.17], [-0.03, 2.91, 28.21], [1.48, 4.33, 28.12], [2.99, 7.6, 7.47], [1.49, 9.05, 7.47], [-2.99, 4.72, 7.47], [1.49, 6.16, 7.47], [1.49, 9.15, 9.54], [-2.99, 4.83, 9.54], [1.49, 6.27, 9.54], [2.99, 7.71, 9.54], [-2.99, 4.93, 11.61], [1.49, 6.37, 11.61], [2.99, 7.81, 11.61], [1.49, 9.25, 11.61], [1.49, 6.48, 13.68], [2.99, 7.92, 13.68], [1.49, 9.36, 13.68], [-2.99, 5.03, 13.68], [2.99, 8.02, 15.76], [1.49, 9.46, 15.76], [-2.99, 5.14, 15.76], [1.49, 6.58, 15.76], [1.49, 9.57, 17.83], [-2.99, 5.24, 17.83], [1.49, 6.68, 17.83], [2.99, 8.13, 17.83], [-2.99, 5.35, 19.9], [1.49, 6.79, 19.9], [2.99, 8.23, 19.9], [1.49, 9.67, 19.9], [1.49, 6.89, 21.97], [2.99, 8.34, 21.97], [1.49, 9.78, 21.97], [-2.99, 5.45, 21.97], [2.98, 8.44, 24.03], [1.49, 9.88, 24.02], [-2.98, 5.55, 24.05], [1.49, 7.0, 24.02], [1.49, 9.99, 26.12], [-2.99, 5.67, 26.13], [1.49, 7.11, 26.11], [2.98, 8.54, 26.13], [0.0, 5.77, 28.1], [1.49, 7.21, 28.11], [0.01, 8.62, 28.22], [-4.48, 4.31, 28.13], [0.0, 1.84, 7.47], [-1.49, 3.28, 7.47], [0.0, 4.72, 7.47], [4.48, 6.16, 7.47], [-1.49, 3.38, 9.54], [0.0, 4.83, 9.54], [4.48, 6.27, 9.54], [0.0, 1.94, 9.54], [0.0, 4.93, 11.61], [4.48, 6.37, 11.61], [0.0, 2.05, 11.61], [-1.49, 3.49, 11.61], [4.48, 6.48, 13.68], [0.0, 2.15, 13.68], [-1.49, 3.59, 13.68], [0.0, 5.03, 13.68], [0.0, 2.26, 15.76], [-1.49, 3.7, 15.76], [0.0, 5.14, 15.76], [4.48, 6.58, 15.76], [-1.49, 3.8, 17.83], [0.0, 5.24, 17.83], [4.48, 6.68, 17.83], [0.0, 2.36, 17.83], [0.0, 5.35, 19.9], [4.48, 6.79, 19.9], [0.0, 2.47, 19.9], [-1.49, 3.91, 19.9], [4.48, 6.89, 21.97], [0.0, 2.57, 21.97], [-1.49, 4.01, 21.97], [0.0, 5.45, 21.97], [-0.0, 2.67, 24.05], [-1.49, 4.11, 24.01], [-0.0, 5.55, 24.03], [4.48, 7.0, 24.02], [-1.49, 4.23, 26.1], [0.0, 5.66, 26.13], [4.48, 7.11, 26.12], [0.0, 2.78, 26.12], [2.97, 5.79, 28.2], [4.48, 7.21, 28.13], [-2.99, 2.89, 28.1], [-1.49, 4.32, 28.09], [2.2, 6.44, 51.68], [-0.35, 2.84, 52.83], [-2.35, 8.82, 52.5], [-0.03, 5.51, 52.49], [2.93, 8.6, 52.76], [-0.47, 10.95, 52.51], [-1.42, 7.05, 50.93], [1.77, 4.08, 50.96], [-1.41, 1.37, 51.04], [1.48, 9.98, 50.98], [3.22, 5.67, 49.35], [0.08, 2.76, 49.44], [-2.86, 5.58, 49.45], [0.04, 8.44, 49.38], [-1.39, 9.91, 47.86], [-4.38, 7.03, 47.86], [-1.39, 4.14, 47.86], [1.59, 7.03, 47.86], [0.1, 5.51, 46.32], [-2.9, 8.54, 46.32], [0.1, 11.28, 46.32], [3.07, 8.54, 46.32], [1.59, 4.15, 44.79], [-1.39, 7.03, 44.81], [1.59, 9.92, 44.79], [4.58, 7.03, 44.81], [0.16, 8.47, 43.28], [-2.94, 5.59, 43.28], [0.16, 2.7, 43.28], [3.03, 5.59, 43.28], [1.59, 7.03, 41.74], [-1.39, 4.14, 41.74], [-4.38, 7.03, 41.74], [-1.39, 9.91, 41.74], [-2.88, 8.4, 40.19], [0.09, 5.66, 40.2], [3.09, 8.4, 40.19], [0.09, 11.43, 40.2], [-1.39, 7.03, 38.67], [1.59, 4.15, 38.69], [4.58, 7.03, 38.67], [1.59, 9.92, 38.69], [3.15, 5.58, 37.16], [0.05, 2.71, 37.16], [-2.82, 5.58, 37.16], [0.05, 8.47, 37.16], [-1.39, 9.91, 35.61], [-4.38, 7.03, 35.61], [-1.39, 4.14, 35.61], [1.59, 7.03, 35.61], [0.22, 5.38, 34.1], [-2.76, 8.44, 34.06], [0.06, 11.31, 34.08], [3.05, 8.58, 34.09], [1.76, 4.03, 32.46], [-1.27, 6.8, 32.51], [1.51, 9.94, 32.56], [-1.36, 1.32, 32.52], [-0.03, 8.6, 31.06], [-2.9, 5.44, 31.04], [-0.14, 3.03, 31.04], [2.79, 5.96, 31.03], [-4.2, 7.39, 30.12], [3.4, 3.44, 30.59]], "largest_force_eV_per_A": 0.012}, "notes_on_the_results": {"known_limit": "Our DFT code often warns that a k-mesh, which is shifted off Γ, lacks the crystal's symmetry. For 107 bulk crystals with that warning, the HSE06 gaps were within 0.1 eV of VASP's. Its effect on the slabs is untested. ", "warnings": ["The slab of CrN carries a field, by which its levels are put 0.16 eV higher at the interface than in its middle. The values are less sure for that.", "Cu₂ZnGeTe₄'s bare levels, and so the dipole, are those of its partly filled plane, and may be far from a real surface's. So may the line-up, where the crystals hardly bond.", "The joined cell has next to no gap in r²SCAN, so the offsets depend on how the states there are filled.", "The joined cell has rearranged, moving an atom of Ge in Cu₂ZnGeTe₄ by 1.8 Å, and another search could end elsewhere.", "Alone, the slab of Cu₂ZnGeTe₄ has rearranged, moving an atom of Cu by 2.2 Å. Its bare levels are that slab's, and the work is measured against it."]}, "run_times": ["structure search with the learned potential PET-MAD and D3 (240 atoms): 406 s on 16 vCPUs (AMD EPYC).", "r²SCAN+rVV10 potentials and edges of a bulk crystal in our DFT code, 2 runs (4 to 8 atoms): 5 to 10 s each on 16 vCPUs (AMD EPYC).", "HSE06 band edges of a bulk crystal in our DFT code, 2 runs (4 to 8 atoms): 16 to 26 s each on 16 vCPUs (AMD EPYC, Intel Xeon).", "r²SCAN+rVV10 relaxation of a slab in our DFT code, 4 runs (64 to 240 atoms): 77 to 4,372 s each on 16 vCPUs (AMD EPYC, Intel Xeon).", "r²SCAN+rVV10 single point of a slab in our DFT code, 3 runs (64 to 240 atoms): 25 to 597 s each on 16 vCPUs (AMD EPYC)."]}